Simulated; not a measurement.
{"material": "amorphous Si₅₈Al₂₄Y₁₈ oxynitride with 6% N", "family": "silicate, aluminate and oxynitride glasses", "design": {"Al": 24, "Mg": 0, "Sr": 0, "La": 0, "Y": 18, "Sc": 0, "Ta": 0, "Ti": 0, "nitrogen": 6}, "nominal_atomic_percent": {"Si": 21.18, "Al": 8.77, "Y": 6.57, "O": 59.67, "N": 3.81}, "method": "One small cell of this glass, which a learned potential quenched from the melt. r²SCAN in the DFT code relaxed the atoms without spin, in a cell whose volume the potential had set, and HSE06 was run on the result. A gap lies between a cell's highest filled and lowest empty levels at Γ, so tail and defect states count. The formation energy is from the elements' crystals and O₂ and N₂ molecules, with no correction. The quench is many orders of magnitude faster than any real melt's, and the glass has no hydrogen or pores, so a deposited film may be denser or lighter. This composition may crystallise, unmix or lose nitrogen when it is really melted.", "check_against_measurements": "None of these values has been checked against measurements.", "atoms_in_the_cell": {"Al": 8, "N": 3, "O": 49, "Si": 17, "Y": 5}, "shows_crystalline_order": false, "formation_energy_ev_per_atom": -2.983, "r2scan_gap_ev": 4.305, "hse06_gap_ev": 5.303, "relaxation": {"converged": true, "steps": 8, "energy_change_ev": -0.103, "largest_force_left_ev_per_angstrom": 0.018}, "structure_from_the_learned_potential": {"cubic_cell_side_angstrom": 10.331, "positions_angstrom": {"Al": [[3.552, 8.621, 7.651], [8.531, 3.735, 5.361], [5.148, 6.099, 2.161], [2.296, 4.385, 6.913], [2.74, 1.349, 8.244], [9.558, 9.873, 1.088], [8.047, 9.263, 3.947], [6.762, 0.626, 1.767]], "N": [[9.507, 7.244, 7.961], [4.646, 8.853, 9.153], [3.899, 1.234, 4.703]], "O": [[2.748, 4.465, 8.735], [6.382, 0.233, 0.075], [8.957, 8.954, 10.046], [4.24, 2.199, 2.063], [8.751, 4.297, 1.864], [1.617, 1.988, 9.465], [4.179, 1.368, 9.347], [0.259, 0.037, 4.86], [3.65, 5.504, 6.604], [4.485, 6.326, 9.324], [1.758, 8.516, 3.875], [7.579, 2.394, 8.324], [2.25, 3.696, 4.939], [9.677, 2.424, 5.327], [2.838, 7.765, 1.694], [2.295, 7.285, 8.154], [4.528, 8.347, 6.095], [2.835, 10.16, 7.488], [9.356, 8.176, 4.435], [9.673, 1.146, 0.292], [1.219, 2.849, 1.514], [9.992, 3.753, 9.964], [7.186, 2.272, 1.742], [3.647, 5.248, 1.593], [7.421, 3.379, 4.1], [0.738, 9.414, 1.664], [3.128, 10.24, 2.4], [9.135, 6.363, 0.217], [5.705, 7.339, 1.056], [4.758, 6.848, 3.706], [8.084, 4.501, 6.904], [2.877, 2.592, 6.961], [6.231, 4.781, 2.211], [6.095, 0.226, 7.772], [1.849, 6.149, 0.014], [6.072, 6.095, 5.874], [8.191, 9.89, 2.281], [5.682, 0.201, 3.104], [1.221, 5.778, 2.598], [5.728, 4.334, 7.853], [0.906, 5.438, 6.961], [0.947, 8.025, 6.193], [6.722, 8.342, 4.779], [9.522, 0.467, 7.206], [7.033, 7.438, 9.095], [4.892, 3.552, 5.507], [7.97, 0.324, 5.059], [7.556, 4.6, 9.666], [9.389, 5.13, 4.73]], "Si": [[2.321, 6.239, 1.567], [8.671, 7.456, 9.411], [0.407, 2.393, 0.164], [7.308, 3.658, 2.522], [0.746, 6.978, 7.418], [5.52, 7.535, 9.809], [7.257, 3.923, 8.221], [4.176, 0.953, 3.06], [5.094, 4.852, 6.466], [5.242, 0.109, 9.199], [2.917, 6.02, 9.128], [0.526, 8.764, 4.844], [2.101, 9.021, 2.383], [9.441, 0.864, 5.676], [5.377, 7.382, 5.055], [8.872, 4.759, 0.277], [3.476, 2.686, 5.368]], "Y": [[0.556, 4.049, 3.497], [8.176, 0.492, 8.791], [3.289, 3.156, 0.493], [8.468, 6.596, 5.99], [5.643, 0.083, 5.606]]}}, "structure_relaxed_by_dft": {"cubic_cell_side_angstrom": 10.331, "positions_angstrom": {"Al": [[3.546, 8.627, 7.654], [8.571, 3.748, 5.383], [5.136, 6.106, 2.167], [2.301, 4.389, 6.938], [2.714, 1.325, 8.235], [9.556, 9.84, 1.085], [8.041, 9.273, 3.925], [6.737, 0.62, 1.765]], "N": [[9.501, 7.224, 7.961], [4.635, 8.852, 9.16], [3.904, 1.218, 4.724]], "O": [[2.719, 4.477, 8.757], [6.376, 0.245, 0.066], [8.94, 8.939, 10.04], [4.241, 2.208, 2.102], [8.739, 4.273, 1.868], [1.604, 1.974, 9.465], [4.152, 1.351, 9.344], [0.289, 0.057, 4.862], [3.653, 5.503, 6.588], [4.479, 6.317, 9.315], [1.791, 8.526, 3.9], [7.644, 2.418, 8.188], [2.26, 3.692, 4.934], [9.699, 2.427, 5.392], [2.868, 7.772, 1.72], [2.297, 7.281, 8.134], [4.56, 8.377, 6.101], [2.789, 10.143, 7.458], [9.37, 8.205, 4.399], [9.675, 1.133, 0.303], [1.237, 2.84, 1.515], [9.976, 3.729, 9.977], [7.14, 2.273, 1.754], [3.627, 5.261, 1.584], [7.469, 3.36, 4.123], [0.72, 9.367, 1.69], [3.095, 10.275, 2.383], [9.121, 6.338, 0.216], [5.711, 7.322, 1.044], [4.775, 6.886, 3.712], [8.092, 4.57, 6.889], [2.891, 2.596, 6.97], [6.215, 4.781, 2.269], [6.09, 0.254, 7.788], [1.838, 6.211, 0.011], [6.072, 6.099, 5.873], [8.173, 9.894, 2.261], [5.655, 0.179, 3.1], [1.188, 5.814, 2.568], [5.739, 4.313, 7.831], [0.897, 5.424, 6.968], [0.897, 7.993, 6.172], [6.755, 8.336, 4.804], [9.509, 0.389, 7.197], [7.026, 7.417, 9.084], [4.898, 3.548, 5.489], [7.986, 0.337, 5.034], [7.55, 4.568, 9.663], [9.417, 5.14, 4.725]], "Si": [[2.313, 6.261, 1.56], [8.66, 7.439, 9.412], [0.41, 2.385, 0.177], [7.298, 3.655, 2.551], [0.744, 6.963, 7.413], [5.511, 7.526, 9.8], [7.281, 3.942, 8.188], [4.165, 0.942, 3.078], [5.094, 4.848, 6.451], [5.237, 0.108, 9.21], [2.908, 6.029, 9.141], [0.533, 8.785, 4.832], [2.108, 9.02, 2.394], [9.454, 0.857, 5.686], [5.387, 7.397, 5.064], [8.859, 4.736, 0.287], [3.478, 2.682, 5.372]], "Y": [[0.581, 4.076, 3.475], [8.198, 0.532, 8.805], [3.311, 3.114, 0.5], [8.465, 6.623, 5.957], [5.682, 0.124, 5.643]]}}, "run_times": ["a learned potential's quench at 7 K/ps in LAMMPS, 4 melts to a run, 4 runs (397 to 402 atoms): 4,144 to 4,411 s each on 4 vCPUs (AMD EPYC).", "a learned potential's quench of 6 small cells in LAMMPS (82 atoms): 266 s on 4 vCPUs (AMD EPYC).", "r²SCAN relaxation, 6 runs (77 to 82 atoms): 25 to 82 s each on 16 vCPUs (AMD EPYC, Intel Xeon).", "r²SCAN single point, 6 runs (77 to 82 atoms): 6 to 16 s each on 16 vCPUs (AMD EPYC, Intel Xeon).", "HSE06 single point, 6 runs (77 to 82 atoms): 13 to 32 s each on 16 vCPUs (AMD EPYC, Intel Xeon)."]}